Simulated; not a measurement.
{"material": "I4/mmm WSi₂(001) on R-3m CuRhO₂(10-14)", "family": "metals on semiconductors and insulators", "design": {"substrate": "CuRhO2", "film": "WSi2", "fit": 1}, "method": "One abrupt interface between two stoichiometric slabs in vacuum, at 0 K, with the film strained to the substrate. Indices are on the axes of each space group's standard setting. Each crystal was relaxed beforehand in r²SCAN+rVV10 in VASP. The learned potential PET-MAD ranked its faces and endings, and with D3 chose the arrangement, and but for magnetic metals and some other magnets set the film's thinning and inner displacements and each slab's far face, which DFT holds as they are. r²SCAN+rVV10 in our DFT code (PAW, 480 eV, dipole correction) relaxed up to 6 Å on each side of the interface, and the same atoms of each slab alone, for up to three pairs of endings. The values are those of the pair with the highest work of separation less the cost of its two cuts, which is the potential's less what the bare slabs gain in DFT. That pair's bare substrate is then looked up in a table, made once beforehand, of the slabs that this library's calculations relaxed for the same cut of that face. The lowest in the same cell and on the same k-mesh is taken, unless one on another mesh, or in a smaller cell that tiles this one, is clearly lower. Any with more paired anions is passed over. The table's slab is run as it stands, in this cell and on this k-mesh, and here it's 0.37 J/m² lower than the search's own. So the work of separation, the substrate's bare levels and the dipole are that slab's. The bare film is the search's own, and may not be its lowest. The field that carries the joined cell's band edges to the interface is still fitted with the search's own slab. Band edges are those of the unstrained bulk crystals in HSE06, plus any spin–orbit shift, lined up by the atoms' potentials in each slab's middle, and followed to the interface along any field there. The spin–orbit shifts of CuRhO₂ are from r²SCAN in VASP.", "check_against_measurements": {"summary": "The barriers were compared with published measurements on 249 pairs, whatever face was measured and with a pair's two barriers related by its measured gap, and were 0.45 eV off for electrons and 0.53 for holes (root mean square), with the largest misses on wide gaps. Their differences between two substrates under one metal beat predicting none, though for electrons only narrowly without the gaps of over 5 eV, but those between two metals on one substrate didn't: they were 0.44 eV off against 0.38, though 70% of those measured at 0.2 eV or more had the right sign. The works were compared with those of 62 pairs, mostly from liquid drops on ceramics or glass and then raised by 28% (the median by which the solid metals' calculated surface energies exceed their liquids' measured surface tensions), and were 0.76 J/m² too high on average, most of all on nitrides, SiC and diamond, and their differences were worse than predicting none (1.04 against 0.54 J/m²). The dipole is unchecked. Where two metals' barriers were calculated to differ by 0.65 eV or more, the measured difference was typically a third of that, so a ranking of metals is the calculation's, and may not hold in real contacts. The 25 electron barriers that were calculated at 0.6 eV or less, with 1.5 eV or more for holes, were 0.5 eV too low on average. About a fifth of the library was added after this comparison: most of its magnets, ordered alloys and semimetals, every crystal of over 24 atoms, and those with Pr, Nd or a noble gas. Eleven electron barriers with those metals, seven of them Cr's, were then 0.77 eV off, or 0.43 without Cr on BN, which was 2.2 eV too low. Three more were stopped unfinished.", "properties": {"electron barrier": {"bar": "missed, with an error in a change of substrate of 0.63 eV, against a bar of 0.40 and 1.31 for predicting no change", "least_change_taken_as_resolved": "0.65 eV"}, "hole barrier": {"bar": "missed, with an error in a change of substrate of 0.80 eV, against a bar of 0.40 and 1.71 for predicting no change", "least_change_taken_as_resolved": "0.8 eV"}}, "failed": {"a barrier's change between two metals on one substrate": "an error of 0.44 eV, against a bar of 0.40 and 0.38 for predicting no change", "work of separation": "an error in a change of 1.04 J/m², against a bar of 0.45 and 0.54 for predicting no change"}}, "known_limit": "Against measurements of liquid metals on crystals with a gap, this method's works of separation did worse than predicting no change. They are those of ideal, clean faces, and can be many times the measured ones, above all on diamond, SiC and nitrides. Our DFT code often warns that a k-mesh, which is shifted off Γ, lacks the crystal's symmetry. For 107 bulk crystals with that warning, the HSE06 gaps were within 0.1 eV of VASP's. Its effect on the slabs is untested.", "warnings": ["Nothing tests how far the two crystals would react in time, or whether this interface could be grown. Other faces, endings or oxygen contents can give very different values."], "caution": "Some of these results are doubtful; see the notes after them.", "substrate": {"formula": "CuRhO2", "space_group": "R-3m", "lattice_lengths_A": [3.072, 3.072, 17.074], "face": "(10-14)", "cells_in_the_ending": 1, "outer_planes_before_relaxing": "O, CuRh at 1.3 Å, O at 2.3 Å, O at 2.6 Å", "on_the_relaxed_bare_face": "each element's outermost atom lies at a depth of 0.0 Å for O, 0.8 Å for Cu and 1.0 Å for Rh", "hse06_gap_eV": 2.27, "r2scan_rvv10_gap_without_spin_orbit_coupling_eV": 1.0, "spin_orbit_coupling_included": true, "bare_ionisation_energy_eV": 6.86, "bare_electron_affinity_eV": 4.59}, "film": {"formula": "WSi2", "space_group": "I4/mmm", "lattice_lengths_A": [3.204, 3.204, 7.795], "face": "(001)", "cells_in_the_ending": 1, "outer_planes_before_relaxing": "Si, W at 1.3 Å, Si at 2.6 Å", "on_the_relaxed_bare_face": "each element's outermost atom lies at a depth of 0.0 Å for Si and 1.3 Å for W", "note": "The lattice lengths are the unstrained crystal's, and the bare levels the strained film's.", "bare_work_function_eV": 4.63}, "fit": "2 cells of WSi₂(001) on 1 of CuRhO₂(10-14), with [100] along [1-210], in 20.6 Å² and 58 atoms; the film is strained by +4.7% and −4.1% in the plane and −0.1% along its normal", "values": {"electron_barrier_eV": 1.03, "hole_barrier_eV": 1.24, "work_of_separation_J_per_m2": 2.79, "shortest_distance_across_A": 1.71, "interface_dipole_eV": -0.99}, "standard_errors": {}, "definitions": {"electron_barrier_eV": "The substrate's conduction edge less the Fermi level.", "hole_barrier_eV": "The Fermi level less the substrate's valence edge.", "work_of_separation_J_per_m2": "The energy to part the interface into two relaxed slabs, with the film still strained.", "shortest_distance_across_A": "The shortest distance between an atom of the substrate and one of the film.", "interface_dipole_eV": "How far joining raises the film's levels against the substrate's, from where a common vacuum level puts them."}, "search": ["the learned potential PET-MAD, with D3's dispersion, relaxed 32 placings, and has a work of separation of 2.92 J/m² for this one, against its own bare slabs", "CuRhO₂ ends, before relaxing and in one cell of its face, in O, CuRh at 1.3 Å, O at 2.3 Å, O at 2.6 Å", "WSi₂ ends, before relaxing and in one cell of its face, in Si, W at 1.3 Å, Si at 2.6 Å"], "other_endings": [], "bonding": "shortest distance across 1.71 Å (Si–O, the film's atom first); contacts within 1.17 times their covalent radii and 0.7 Å of both atoms' shortest: Si–O 4.9 per nm² at 1.71 Å, W–O 4.9 per nm² at 2.34 Å, Si–Cu 9.7 per nm² at 2.38–2.40 Å, Si–Rh 4.9 per nm² at 2.38 Å, W–Cu 4.9 per nm² at 2.86 Å", "structure": {"cell_A": [[3.072, 0.0, 0.0], [0.0, 6.706, 0.0], [0.0, 0.0, 48.0]], "symbols": "O Cu Rh O O Cu Rh O O Cu Rh O O Cu Rh O O Cu Rh O O Cu Rh O O Cu Rh O O Cu Rh O O Cu Rh O O Cu Rh O Si W Si Si W Si Si W Si Si W Si Si W Si Si W Si", "substrate_atoms": 40, "positions_from_the_learned_potential_A": [[3.07, 3.31, 7.25], [1.53, 1.1, 8.93], [1.53, 3.41, 8.34], [1.54, 6.05, 9.36], [3.07, 3.78, 9.68], [3.07, 2.24, 10.68], [3.07, 5.55, 10.55], [3.07, 0.63, 11.57], [1.54, 5.11, 11.87], [1.54, 3.56, 12.83], [1.54, 0.21, 12.83], [1.54, 2.01, 13.8], [3.07, 6.52, 14.12], [0.0, 4.97, 15.09], [0.0, 1.62, 15.09], [0.0, 3.42, 16.06], [1.54, 1.22, 16.38], [1.54, 6.38, 17.35], [1.54, 3.02, 17.35], [1.54, 4.83, 18.31], [3.07, 2.63, 18.64], [0.0, 1.08, 19.61], [-0.0, 4.43, 19.61], [0.0, 6.23, 20.57], [1.54, 4.04, 20.9], [1.54, 2.48, 21.86], [1.54, 5.84, 21.86], [1.54, 0.93, 22.83], [3.07, 5.44, 23.15], [0.0, 3.91, 24.15], [0.0, 0.55, 24.11], [3.07, 2.35, 25.11], [1.54, 0.13, 25.38], [1.51, 5.26, 26.28], [1.53, 1.87, 26.39], [1.45, 3.76, 27.3], [0.01, 1.24, 27.58], [0.24, 6.65, 28.96], [2.96, 3.41, 28.55], [1.46, 2.6, 29.65], [2.42, 1.47, 40.75], [0.88, 3.14, 39.46], [2.42, 1.47, 38.22], [0.88, 3.15, 36.92], [2.42, 1.47, 35.63], [0.88, 3.16, 34.35], [2.43, 1.47, 33.05], [0.88, 3.14, 31.8], [2.31, 1.4, 30.55], [2.42, 4.82, 40.75], [0.88, 6.5, 39.46], [2.42, 4.82, 38.22], [0.88, 6.5, 36.92], [2.42, 4.82, 35.63], [0.89, 6.49, 34.34], [2.42, 4.81, 33.02], [0.89, 6.48, 31.75], [2.55, 4.88, 30.4]], "relaxed_positions_A": [[3.07, 3.31, 7.25], [1.53, 1.1, 8.93], [1.53, 3.41, 8.34], [1.54, 6.05, 9.36], [3.07, 3.78, 9.68], [3.07, 2.24, 10.68], [3.07, 5.55, 10.55], [3.07, 0.63, 11.57], [1.54, 5.11, 11.87], [1.54, 3.56, 12.83], [1.54, 0.21, 12.83], [1.54, 2.01, 13.8], [3.07, 6.52, 14.12], [0.0, 4.97, 15.09], [0.0, 1.62, 15.09], [0.0, 3.42, 16.06], [1.54, 1.22, 16.38], [1.54, 6.38, 17.35], [1.54, 3.02, 17.35], [1.54, 4.83, 18.31], [3.07, 2.63, 18.64], [0.0, 1.08, 19.61], [0.0, 4.43, 19.61], [0.0, 6.23, 20.57], [1.54, 4.04, 20.9], [1.54, 2.48, 21.86], [1.54, 5.84, 21.86], [1.54, 0.93, 22.83], [3.07, 5.44, 23.15], [-0.0, 3.9, 24.14], [-0.0, 0.54, 24.11], [3.06, 2.34, 25.09], [1.54, 0.13, 25.39], [1.51, 5.26, 26.28], [1.52, 1.89, 26.38], [1.46, 3.75, 27.29], [0.0, 1.34, 27.61], [0.25, 6.7, 28.97], [2.97, 3.39, 28.56], [1.5, 2.59, 29.66], [2.42, 1.46, 40.8], [0.88, 3.13, 39.51], [2.42, 1.46, 38.27], [0.88, 3.14, 36.97], [2.41, 1.46, 35.68], [0.88, 3.15, 34.4], [2.43, 1.44, 33.08], [0.85, 3.14, 31.84], [2.33, 1.42, 30.59], [2.42, 4.81, 40.8], [0.88, 6.49, 39.51], [2.42, 4.81, 38.27], [0.88, 6.49, 36.97], [2.41, 4.81, 35.68], [0.88, 6.48, 34.38], [2.42, 4.82, 33.04], [0.91, 6.48, 31.74], [2.59, 4.89, 30.38]], "largest_force_eV_per_A": 0.021}, "notes_on_the_results": {"warnings": ["The slab of CuRhO₂ carries a field, by which its levels are put 0.20 eV lower at the interface than in its middle. The values are less sure for that.", "Alone, the slab of CuRhO₂ has states deep in its gap, as a face that isn't fully reconstructed does. Its bare levels, the dipole and the work may therefore be far from a real surface's, and so may the line-up where the crystals hardly bond.", "Alone, the slab of CuRhO₂ has rearranged, moving an atom of O by 2.4 Å. Its bare levels are that slab's, and the work is measured against it.", "The method joins the film to the table's slab again only where under 0.5 J/m² of work is left, so this joined cell is the search's own, and may not be the lowest. A lower one would have a higher work, and could have another line-up and dipole.", "The comparison with measurements had each search's own bare slabs and joined cell, so it doesn't test a work that is found this way."]}, "run_times": ["structure search with the learned potential PET-MAD and D3 (58 atoms): 101 s on 16 vCPUs (AMD EPYC).", "r²SCAN+rVV10 potentials and edges of a bulk crystal in our DFT code (4 atoms): 7 s on 16 vCPUs (AMD EPYC).", "HSE06 band edges of a bulk crystal in our DFT code (4 atoms): 7 s on 16 vCPUs (AMD EPYC).", "r²SCAN+rVV10 relaxation of a slab in our DFT code, 3 runs (18 to 58 atoms): 29 to 260 s each on 16 vCPUs (Intel Xeon).", "r²SCAN+rVV10 single point of a slab in our DFT code, 3 runs (18 to 58 atoms): 15 to 212 s each on 16 vCPUs (Intel Xeon).", "r²SCAN+rVV10 single point of the table's slab in our DFT code (40 atoms): 213 s on 16 vCPUs (Intel Xeon).", "HSE06 band edges of CuRhO₂, at listed points and over the zone, in our DFT code (4 atoms): 11 s on 16 vCPUs (AMD EPYC)."]}